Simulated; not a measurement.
{"formula": "Ca4AlSn3", "space_group": "Pmm2", "property": "Bader charges", "method": {"name": "r²SCAN, with Bader's analysis of the density", "program": "our DFT code", "known_error": "In our tests on over 100 crystals, our DFT code's and VASP's mean charges of an element differed by 0.01 e in the median, and by about 0.3 e at most, in perchlorates, where our DFT code's match a calculation with all the electrons."}, "notes": ["Sites are numbered by element in the order of the structure's list, and are given only where an element's atoms differ by 0.05 e or more.", "A Bader charge is not an oxidation state: in a salt it's usually smaller, and in an alloy it also counts how the atoms share the space.", "Our own script averages the atoms' charges, and gives any maximum of the density on a bond between two like atoms of a non-metal or metalloid to those atoms.", "Electrons between the atoms, as in an electride, count as an atom's unless the density has a maximum there.", "The values leave out spin–orbit coupling."], "values": {"mean_charges_e": {"Ca": 1.36, "Al": -0.66, "Sn": -1.59}, "charges_of_unlike_sites_e": {"Sn1": -1.33, "Sn2": -2.13, "Sn3": -1.32}, "mean_basin_volumes_Å3": {"Ca": 16.3, "Al": 36.6, "Sn": 45.8}}, "structure": {"cell": {"a": 4.39, "b": 4.761, "c": 11.439}, "sites": [["Ca", "1a", 0, 0, 0], ["Ca", "1b", 0, 0.5, 0.4942], ["Ca", "1c", 0.5, 0, 0.7245], ["Ca", "1d", 0.5, 0.5, 0.2276], ["Al", "1a", 0, 0, 0.2868], ["Sn", "1b", 0, 0.5, 0.7783], ["Sn", "1c", 0.5, 0, 0.4372], ["Sn", "1d", 0.5, 0.5, 0.944]], "relaxed_in": "r²SCAN", "starting_structure": "a guess, made by putting other elements into a known structure and scaling its cell"}, "ground_state": {"method": "r²SCAN", "program": "our DFT code", "energy_above_hull_meV_per_atom": 23, "magnetic_order": "none"}, "run_times": {"this_property": ["Our DFT code, r²SCAN single point with Bader charges (8 atoms, 384 k-points): 67 s on 4 vCPUs (Intel Xeon)."]}}